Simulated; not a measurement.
{"material": "R3m MoS₂(0001) on P4₁2₁2 SiO₂(101)", "family": "junctions of semiconductors and insulators", "design": {"substrate": "SiO2 P4_12_12", "film": "MoS2 R3m", "fit": 1}, "method": "One abrupt interface between two stoichiometric slabs in vacuum, at 0 K, with the film strained to the substrate. Indices are on the axes of each space group's standard setting. Each crystal was relaxed beforehand in r²SCAN+rVV10 in VASP. The learned potential PET-MAD ranked its faces and endings, and with D3 chose the arrangement, and but for magnetic metals and some other magnets set the film's thinning and inner displacements and each slab's far face, which DFT holds as they are. r²SCAN+rVV10 in our DFT code (PAW, 480 eV, dipole correction) relaxed up to 6 Å on each side of the interface, and the same atoms of each slab alone, for up to three pairs of endings. The values are those of the pair with the highest work of separation less the cost of its two cuts, which is the potential's less what the bare slabs gain in DFT. Band edges are those of the unstrained bulk crystals in HSE06, plus any spin–orbit shift from r²SCAN in VASP, lined up by the atoms' potentials in each slab's middle, and followed to the interface along any field there.", "check_against_measurements": {"summary": "The valence offsets were compared with published measurements on 103 pairs, whatever face was measured, and the conduction offsets on 40, many of them derived from measured gaps. They were 0.91 and 0.93 eV off (root mean square). Half of the valence offsets were within 0.38 eV, but 19 missed by over 1 eV, and the worst by 3.9 eV. Sorted afterwards, those with a face that is said to be made neutral by a partly filled plane, or with a warning of a field, did no better than predicting no change, and those with a gap of over 6 eV were about 1.2 eV off. The work and the dipole are unchecked. About a fifth of the library was added after this comparison: most of its magnets, ordered alloys and semimetals, every crystal of over 24 atoms, and those with Pr, Nd or a noble gas.", "properties": {"valence offset": {"bar": "missed, with a mean error in a change of 0.92 eV, against a bar of 0.35 and 1.76 for predicting no change", "least_change_taken_as_resolved": "0.95 eV"}, "conduction offset": {"bar": "missed, with a mean error in a change of 0.70 eV, against a bar of 0.35 and 1.42 for predicting no change", "least_change_taken_as_resolved": "0.95 eV"}}}, "known_limit": "Our DFT code often warns that a k-mesh, which is shifted off Γ, lacks the crystal's symmetry. For 107 bulk crystals with that warning, the HSE06 gaps were within 0.1 eV of VASP's. Its effect on the slabs is untested.", "warnings": ["Nothing tests how far the two crystals would react in time, or whether this interface could be grown. Other faces, endings or oxygen contents can give very different values."], "caution": "Some of these results are doubtful; see the notes after them.", "substrate": {"formula": "SiO2", "space_group": "P4_12_12", "lattice_lengths_A": [4.954, 4.954, 6.855], "face": "(101)", "cells_in_the_ending": 1, "outer_planes_before_relaxing": "O, SiO at 1.5 Å, SiO₂ at 2.0 Å, SiO₂ at 2.5 Å", "on_the_relaxed_bare_face": "each element's outermost atom lies at a depth of 0.0 Å for O and 1.1 Å for Si", "hse06_gap_eV": 7.56, "r2scan_rvv10_gap_without_spin_orbit_coupling_eV": 6.27, "spin_orbit_coupling_included": false, "bare_ionisation_energy_eV": 11.49, "bare_electron_affinity_eV": 3.93}, "film": {"formula": "MoS2", "space_group": "R3m", "lattice_lengths_A": [3.178, 3.178, 18.608], "face": "(0001)", "cells_in_the_ending": 1, "outer_planes_before_relaxing": "S, Mo at 1.6 Å", "on_the_relaxed_bare_face": "each element's outermost atom lies at a depth of 0.0 Å for S and 1.5 Å for Mo", "note": "The lattice lengths are the unstrained crystal's, and the bare levels the strained film's.", "hse06_gap_eV": 1.41, "r2scan_rvv10_gap_without_spin_orbit_coupling_eV": 1.02, "spin_orbit_coupling_included": true, "bare_ionisation_energy_eV": 5.89, "bare_electron_affinity_eV": 4.48}, "fit": "9 cells of MoS₂(0001) on 2 of SiO₂(101), with [1-210] along [1-1-1], in 83.8 Å² and 228 atoms; the film is strained by +3.9% and +2.5% in the plane and −1.4% along its normal", "values": {"valence_offset_eV": 3.72, "conduction_offset_eV": -2.42, "work_of_separation_J_per_m2": 0.42, "shortest_distance_across_A": 1.61, "interface_dipole_eV": -1.88, "alignment": "straddling (type I), with the lower conduction edge in MoS₂ and the higher valence edge in MoS₂"}, "standard_errors": {"valence_offset_eV": 0.06, "conduction_offset_eV": 0.06, "interface_dipole_eV": 0.06}, "definitions": {"valence_offset_eV": "The film's valence edge less the substrate's.", "conduction_offset_eV": "The film's conduction edge less the substrate's.", "work_of_separation_J_per_m2": "The energy to part the interface into two relaxed slabs, with the film still strained.", "shortest_distance_across_A": "The shortest distance between an atom of the substrate and one of the film.", "interface_dipole_eV": "How far joining raises the film's levels against the substrate's, from where a common vacuum level puts them.", "standard_errors": "Rough allowances for tied endings, a field in a slab, charge in r²SCAN's bands or a semimetal's gap on the k-mesh. They aren't statistical, and leave out the method's own error."}, "search": ["the learned potential PET-MAD, with D3's dispersion, relaxed 32 placings, and has a work of separation of 0.58 J/m² for this one", "SiO₂ ends, before relaxing and in one cell of its face, in O, SiO at 1.5 Å, SiO₂ at 2.0 Å, SiO₂ at 2.5 Å", "MoS₂ ends, before relaxing and in one cell of its face, in S, Mo at 1.6 Å"], "other_endings": [], "bonding": "shortest distance across 1.61 Å (S–O, the film's atom first); contacts within 1.17 times their covalent radii and 0.7 Å of both atoms' shortest: S–O 1.2 per nm² at 1.61 Å, S–Si 2.4 per nm² at 2.33–2.34 Å", "structure": {"cell_A": [[4.954, 8.458, 0.0], [-4.954, 8.458, 0.0], [0.0, 0.0, 56.0]], "symbols": "O Si O O Si O O Si O O Si O O Si O O Si O O Si O O Si O O Si O O Si O O Si O O Si O O Si O O Si O O Si O O Si O O Si O O Si O O Si O O Si O O Si O O Si O O Si O O Si O O Si O O Si O O Si O O Si O O Si O O Si O O Si O O Si O O Si O O Si O O Si O O Si O O Si O O Si O O Si O O Si O S Mo S S Mo S S Mo S S Mo S S Mo S S Mo S S Mo S S Mo S S Mo S S Mo S S Mo S S Mo S S Mo S S Mo S S Mo S S Mo S S Mo S S Mo S S Mo S S Mo S S Mo S S Mo S S Mo S S Mo S S Mo S S Mo S S Mo S S Mo S S Mo S S Mo S S Mo S S Mo S S Mo S S Mo S S Mo S S Mo S", "substrate_atoms": 120, "positions_from_the_learned_potential_A": [[-1.05, 13.48, 6.75], [-0.75, 14.37, 7.97], [3.92, 7.58, 7.9], [0.82, 5.94, 8.51], [1.11, 2.04, 8.82], [-0.4, 10.09, 8.72], [-2.84, 9.31, 8.72], [-1.32, 8.71, 8.95], [-1.63, 13.92, 9.33], [1.57, 3.47, 9.17], [1.78, 5.12, 9.46], [3.79, 8.3, 10.49], [1.32, 5.32, 10.98], [-0.97, 8.78, 12.03], [-1.3, 10.36, 12.03], [-4.38, 8.53, 12.46], [0.96, 4.87, 12.47], [-0.57, 12.84, 12.57], [1.91, 3.65, 12.94], [-1.51, 11.62, 13.03], [3.05, 7.95, 13.04], [1.17, 6.13, 13.45], [1.51, 7.71, 13.48], [-1.17, 11.14, 14.54], [1.3, 8.24, 14.98], [-0.96, 11.68, 16.04], [-1.3, 13.25, 16.07], [0.57, 2.98, 16.48], [0.96, 7.77, 16.49], [-0.57, 15.74, 16.58], [1.91, 6.55, 16.95], [3.44, 6.06, 17.05], [-1.91, 10.85, 17.06], [-3.78, 9.03, 17.47], [-3.44, 10.61, 17.49], [-1.17, 14.05, 18.55], [1.3, 2.69, 19.0], [-0.96, 14.58, 20.06], [3.65, 7.7, 20.08], [0.57, 5.88, 20.49], [0.96, 2.21, 20.5], [-0.57, 10.18, 20.6], [-3.05, 9.45, 20.97], [-1.51, 8.96, 21.06], [3.05, 5.29, 21.07], [1.17, 3.47, 21.49], [1.51, 5.04, 21.51], [-1.28, 8.58, 22.59], [1.32, 5.49, 23.05], [-0.67, 8.82, 24.05], [-1.14, 10.27, 24.67], [-3.94, 8.31, 24.11], [1.31, 5.19, 24.63], [-0.02, 12.57, 25.17], [-2.59, 12.47, 25.02], [-1.29, 11.65, 25.44], [3.44, 8.07, 24.96], [1.51, 6.56, 25.42], [1.83, 8.16, 25.19], [-3.5, 8.55, 26.56], [-1.05, 5.02, 6.75], [-0.75, 5.91, 7.97], [-1.03, 7.58, 7.9], [0.82, 14.4, 8.51], [1.11, 10.5, 8.82], [-0.4, 1.63, 8.72], [2.12, 9.31, 8.72], [3.64, 8.71, 8.95], [-1.63, 5.47, 9.33], [1.57, 11.93, 9.17], [1.78, 13.58, 9.46], [-1.16, 8.3, 10.49], [1.32, 13.77, 10.98], [3.99, 8.78, 12.03], [3.65, 10.36, 12.03], [0.57, 8.53, 12.46], [0.96, 13.33, 12.47], [-0.57, 4.38, 12.57], [1.91, 12.1, 12.94], [-1.51, 3.16, 13.03], [-1.91, 7.95, 13.04], [1.17, 14.59, 13.45], [-3.44, 7.71, 13.48], [-1.17, 2.69, 14.54], [-3.65, 8.24, 14.98], [-0.96, 3.22, 16.04], [-1.3, 4.8, 16.07], [0.57, 11.44, 16.48], [-3.99, 7.77, 16.49], [-0.57, 7.28, 16.58], [-3.05, 6.55, 16.95], [-1.51, 6.06, 17.05], [3.05, 10.85, 17.06], [1.17, 9.03, 17.47], [1.51, 10.61, 17.49], [-1.17, 5.59, 18.55], [1.3, 11.14, 19.0], [-0.96, 6.12, 20.06], [-1.3, 7.7, 20.08], [0.57, 14.34, 20.49], [0.96, 10.67, 20.5], [-0.57, 1.73, 20.6], [1.91, 9.45, 20.97], [3.44, 8.96, 21.06], [-1.91, 5.29, 21.07], [1.17, 11.92, 21.48], [1.51, 13.48, 21.52], [3.91, 8.66, 22.56], [1.36, 13.76, 23.13], [4.46, 8.89, 24.04], [-0.45, 1.98, 24.58], [0.91, 8.55, 23.87], [1.37, 13.22, 24.66], [-0.11, 4.58, 25.11], [2.49, 12.1, 25.04], [-0.95, 3.26, 25.4], [-1.45, 7.75, 25.0], [-3.4, 6.1, 25.54], [-3.03, 7.63, 25.26], [1.41, 9.22, 26.26], [-0.2, 14.03, 49.25], [1.45, 13.09, 47.72], [-0.2, 14.03, 46.2], [-1.85, 13.1, 43.18], [-0.2, 12.16, 41.65], [-1.85, 13.1, 40.12], [-0.2, 12.16, 37.06], [-0.2, 14.04, 35.53], [-0.2, 12.16, 34.0], [-0.24, 14.02, 31.04], [1.44, 13.12, 29.52], [-0.2, 14.07, 27.98], [1.45, 11.21, 49.25], [3.1, 10.27, 47.72], [1.45, 11.21, 46.2], [-0.2, 10.28, 43.18], [1.45, 9.34, 41.65], [-0.2, 10.28, 40.12], [1.45, 9.34, 37.06], [1.45, 11.22, 35.53], [1.45, 9.34, 34.0], [1.44, 11.2, 31.01], [3.08, 10.29, 29.45], [1.44, 11.26, 27.98], [3.1, 8.39, 49.25], [-0.2, 15.91, 47.72], [3.1, 8.39, 46.2], [1.45, 7.46, 43.18], [3.1, 6.52, 41.65], [1.45, 7.46, 40.12], [3.1, 6.52, 37.06], [3.1, 8.4, 35.53], [3.1, 6.52, 34.0], [3.09, 8.43, 31.04], [-0.26, 15.9, 29.53], [3.09, 8.36, 28.01], [-3.5, 8.39, 49.25], [-1.85, 7.45, 47.72], [-3.51, 8.39, 46.2], [-0.2, 15.92, 43.18], [-3.5, 6.52, 41.65], [-0.2, 15.92, 40.12], [-3.5, 6.52, 37.06], [-3.5, 8.4, 35.53], [-3.51, 6.52, 34.0], [-3.5, 8.51, 30.93], [-1.78, 7.44, 29.53], [-3.49, 8.41, 28.17], [-1.85, 5.57, 49.25], [-0.2, 4.63, 47.72], [-1.85, 5.57, 46.2], [1.45, 13.1, 43.18], [-1.85, 3.7, 41.65], [1.45, 13.1, 40.12], [-1.85, 3.7, 37.06], [-1.85, 5.58, 35.53], [-1.85, 3.7, 34.0], [-1.82, 5.56, 31.04], [-0.22, 4.62, 29.45], [-1.86, 5.6, 27.99], [-0.2, 2.75, 49.25], [-3.5, 10.27, 47.72], [-0.2, 2.75, 46.2], [3.1, 10.28, 43.18], [-0.2, 0.88, 41.65], [3.1, 10.28, 40.12], [-0.2, 0.88, 37.06], [-0.2, 2.76, 35.53], [-0.2, 0.88, 34.0], [-0.19, 2.76, 30.94], [-3.51, 10.42, 29.38], [-0.36, 2.82, 27.73], [-1.85, 11.21, 49.25], [-0.2, 10.27, 47.72], [-1.85, 11.21, 46.2], [-3.5, 10.28, 43.18], [-1.85, 9.34, 41.65], [-3.51, 10.28, 40.12], [-1.85, 9.34, 37.06], [-1.85, 11.22, 35.53], [-1.85, 9.34, 34.0], [-1.87, 11.21, 30.94], [-0.19, 10.28, 29.44], [-1.73, 11.27, 27.74], [-0.2, 8.39, 49.25], [1.45, 7.45, 47.72], [-0.2, 8.39, 46.2], [-1.85, 7.46, 43.18], [-0.2, 6.52, 41.65], [-1.85, 7.46, 40.12], [-0.2, 6.52, 37.06], [-0.2, 8.4, 35.53], [-0.2, 6.52, 34.0], [-0.18, 8.43, 31.05], [1.45, 7.46, 29.53], [-0.19, 8.35, 28.0], [1.45, 5.57, 49.25], [-1.85, 13.09, 47.72], [1.45, 5.57, 46.2], [-0.2, 4.64, 43.18], [1.45, 3.7, 41.65], [-0.2, 4.64, 40.12], [1.45, 3.7, 37.06], [1.45, 5.58, 35.53], [1.45, 3.7, 34.0], [1.45, 5.54, 31.01], [-1.84, 13.09, 29.45], [1.45, 5.58, 27.99]], "relaxed_positions_A": [[-1.05, 13.48, 6.75], [-0.75, 14.37, 7.97], [3.92, 7.58, 7.9], [0.82, 5.94, 8.51], [1.11, 2.04, 8.82], [-0.4, 10.09, 8.72], [-2.84, 9.31, 8.72], [-1.32, 8.71, 8.95], [-1.63, 13.92, 9.33], [1.57, 3.47, 9.17], [1.78, 5.12, 9.46], [3.79, 8.3, 10.49], [1.32, 5.32, 10.98], [-0.97, 8.78, 12.03], [-1.3, 10.36, 12.03], [-4.38, 8.53, 12.46], [0.96, 4.87, 12.47], [-0.57, 12.84, 12.57], [1.91, 3.65, 12.94], [-1.51, 11.62, 13.03], [3.05, 7.95, 13.04], [1.17, 6.13, 13.45], [1.51, 7.71, 13.48], [-1.17, 11.14, 14.54], [1.3, 8.24, 14.98], [-0.96, 11.68, 16.04], [-1.3, 13.25, 16.07], [0.57, 2.98, 16.48], [0.96, 7.77, 16.49], [-0.57, 15.74, 16.58], [1.91, 6.55, 16.95], [3.44, 6.06, 17.05], [-1.91, 10.85, 17.06], [-3.78, 9.03, 17.47], [-3.44, 10.61, 17.49], [-1.17, 14.05, 18.55], [1.3, 2.69, 19.0], [-0.96, 14.58, 20.06], [3.65, 7.7, 20.08], [0.57, 5.88, 20.49], [0.96, 2.21, 20.5], [-0.57, 10.18, 20.6], [-3.05, 9.45, 20.97], [-1.51, 8.96, 21.06], [3.05, 5.29, 21.07], [1.18, 3.47, 21.48], [1.51, 5.04, 21.53], [-1.27, 8.57, 22.58], [1.32, 5.48, 23.06], [-0.66, 8.84, 24.05], [-1.08, 10.32, 24.59], [-3.96, 8.37, 24.17], [1.25, 5.14, 24.65], [-0.11, 12.69, 25.08], [-2.66, 12.41, 25.05], [-1.29, 11.67, 25.43], [3.42, 7.98, 24.92], [1.45, 6.52, 25.43], [1.81, 8.1, 25.2], [-3.49, 8.54, 26.64], [-1.05, 5.02, 6.75], [-0.75, 5.91, 7.97], [-1.03, 7.58, 7.9], [0.82, 14.4, 8.51], [1.11, 10.5, 8.82], [-0.4, 1.63, 8.72], [2.12, 9.31, 8.72], [3.64, 8.71, 8.95], [-1.63, 5.47, 9.33], [1.57, 11.93, 9.17], [1.78, 13.58, 9.46], [-1.16, 8.3, 10.49], [1.32, 13.77, 10.98], [3.99, 8.78, 12.03], [3.65, 10.36, 12.03], [0.57, 8.53, 12.46], [0.96, 13.33, 12.47], [-0.57, 4.38, 12.57], [1.91, 12.1, 12.94], [-1.51, 3.16, 13.03], [-1.91, 7.95, 13.04], [1.17, 14.59, 13.45], [-3.44, 7.71, 13.48], [-1.17, 2.69, 14.54], [-3.65, 8.24, 14.98], [-0.96, 3.22, 16.04], [-1.3, 4.8, 16.07], [0.57, 11.44, 16.48], [-3.99, 7.77, 16.49], [-0.57, 7.28, 16.58], [-3.05, 6.55, 16.95], [-1.51, 6.06, 17.05], [3.05, 10.85, 17.06], [1.17, 9.03, 17.47], [1.51, 10.61, 17.49], [-1.17, 5.59, 18.55], [1.3, 11.14, 19.0], [-0.96, 6.12, 20.06], [-1.3, 7.7, 20.08], [0.57, 14.34, 20.49], [0.96, 10.67, 20.5], [-0.57, 1.73, 20.6], [1.91, 9.45, 20.97], [3.44, 8.96, 21.06], [-1.91, 5.29, 21.07], [1.17, 11.92, 21.47], [1.51, 13.49, 21.52], [3.92, 8.62, 22.55], [1.33, 13.83, 23.1], [4.41, 8.88, 24.05], [-0.6, 1.97, 24.53], [0.9, 8.51, 23.87], [1.32, 13.28, 24.63], [-0.19, 4.53, 25.06], [2.39, 12.11, 24.95], [-1.07, 3.24, 25.41], [-1.47, 7.81, 25.02], [-3.4, 6.14, 25.53], [-3.05, 7.68, 25.3], [1.44, 9.19, 26.26], [-0.18, 13.94, 49.27], [1.47, 13.0, 47.74], [-0.18, 13.94, 46.21], [-1.83, 13.01, 43.19], [-0.18, 12.07, 41.67], [-1.84, 13.01, 40.14], [-0.18, 12.07, 37.08], [-0.18, 13.95, 35.55], [-0.18, 12.07, 34.02], [-0.2, 13.94, 31.04], [1.47, 13.05, 29.51], [-0.15, 14.0, 27.98], [1.47, 11.12, 49.27], [3.12, 10.18, 47.74], [1.47, 11.12, 46.21], [-0.18, 10.19, 43.19], [1.47, 9.26, 41.67], [-0.18, 10.19, 40.14], [1.47, 9.25, 37.08], [1.47, 11.13, 35.55], [1.47, 9.25, 34.02], [1.48, 11.11, 30.96], [3.09, 10.19, 29.39], [1.46, 11.2, 27.95], [3.12, 8.3, 49.27], [-0.18, 15.82, 47.74], [3.12, 8.3, 46.21], [1.47, 7.37, 43.19], [3.12, 6.44, 41.67], [1.47, 7.37, 40.14], [3.12, 6.43, 37.08], [3.12, 8.32, 35.55], [3.12, 6.43, 34.02], [3.08, 8.35, 31.01], [-0.24, 15.82, 29.54], [3.12, 8.24, 27.99], [-3.49, 8.3, 49.27], [-1.83, 7.37, 47.74], [-3.49, 8.3, 46.21], [-0.18, 15.83, 43.19], [-3.49, 6.44, 41.67], [-0.18, 15.83, 40.14], [-3.49, 6.43, 37.08], [-3.49, 8.32, 35.55], [-3.49, 6.43, 34.02], [-3.47, 8.45, 30.93], [-1.76, 7.36, 29.54], [-3.47, 8.39, 28.24], [-1.83, 5.48, 49.27], [-0.18, 4.55, 47.74], [-1.83, 5.48, 46.21], [1.47, 13.01, 43.19], [-1.83, 3.62, 41.67], [1.47, 13.01, 40.14], [-1.83, 3.61, 37.08], [-1.83, 5.5, 35.55], [-1.84, 3.61, 34.02], [-1.79, 5.46, 31.02], [-0.24, 4.49, 29.41], [-1.85, 5.53, 27.98], [-0.18, 2.66, 49.27], [-3.49, 10.18, 47.74], [-0.18, 2.66, 46.21], [3.12, 10.19, 43.19], [-0.18, 0.8, 41.67], [3.12, 10.19, 40.14], [-0.18, 0.79, 37.08], [-0.18, 2.68, 35.55], [-0.18, 0.79, 34.02], [-0.21, 2.65, 30.92], [-3.44, 10.44, 29.45], [-0.4, 2.75, 27.59], [-1.83, 11.12, 49.27], [-0.18, 10.18, 47.74], [-1.83, 11.12, 46.21], [-3.49, 10.19, 43.19], [-1.83, 9.26, 41.67], [-3.49, 10.19, 40.14], [-1.83, 9.25, 37.08], [-1.83, 11.13, 35.55], [-1.84, 9.25, 34.02], [-1.77, 11.13, 30.95], [-0.16, 10.19, 29.4], [-1.69, 11.2, 27.68], [-0.18, 8.3, 49.27], [1.47, 7.37, 47.74], [-0.18, 8.3, 46.21], [-1.83, 7.37, 43.19], [-0.18, 6.44, 41.67], [-1.84, 7.37, 40.14], [-0.18, 6.43, 37.08], [-0.18, 8.32, 35.55], [-0.18, 6.43, 34.02], [-0.14, 8.34, 31.02], [1.47, 7.36, 29.49], [-0.17, 8.25, 27.97], [1.47, 5.48, 49.27], [-1.83, 13.0, 47.74], [1.47, 5.48, 46.21], [-0.18, 4.55, 43.19], [1.47, 3.62, 41.67], [-0.18, 4.55, 40.14], [1.47, 3.61, 37.08], [1.47, 5.5, 35.55], [1.47, 3.61, 34.02], [1.47, 5.42, 30.96], [-1.75, 12.97, 29.44], [1.49, 5.44, 28.01]], "largest_force_eV_per_A": 0.062}, "notes_on_the_results": {"warnings": ["The slab of SiO₂ carries a field, by which its levels are put 0.41 eV higher at the interface than in its middle. The values are less sure for that.", "Alone, the slab of SiO₂ has states deep in its gap, as a face that isn't fully reconstructed does. Its bare levels, the dipole and the work may therefore be far from a real surface's, and so may the line-up where the crystals hardly bond.", "Alone, the slab of MoS₂ has states deep in its gap, as a face that isn't fully reconstructed does. Its bare levels, the dipole and the work may therefore be far from a real surface's, and so may the line-up where the crystals hardly bond."]}, "run_times": ["structure search with the learned potential PET-MAD and D3 (228 atoms): 604 s on 16 vCPUs (AMD EPYC).", "r²SCAN+rVV10 potentials and edges of a bulk crystal in our DFT code, 2 runs (3 to 12 atoms): 4 to 9 s each on 16 vCPUs (AMD EPYC).", "HSE06 band edges of a bulk crystal in our DFT code, 2 runs (3 to 12 atoms): 8 to 17 s each on 16 vCPUs (AMD EPYC).", "r²SCAN+rVV10 relaxation of a slab in our DFT code, 3 runs (108 to 228 atoms): 34 to 1,099 s each on 16 vCPUs (AMD EPYC).", "r²SCAN+rVV10 single point of a slab in our DFT code (228 atoms): 326 s on 60 vCPUs (AMD EPYC).", "r²SCAN+rVV10 single point of a slab in our DFT code, 2 runs (108 to 120 atoms): 51 to 77 s each on 16 vCPUs (AMD EPYC)."]}